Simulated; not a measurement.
{"reaction": "Hf(CH3)2Cp2 + SiCl(OSiH3)3 → Hf(CH3)2CpCl + Si(OSiH3)3(cyclo[CHCHCHCHCH])", "site": "SiCl(OSiH3)3 stands for a chloride. The surface is silica.", "what": "Exchange. It breaks Hf–C and Si–Cl, and makes Hf–Cl and Si–C.", "abbreviations": {"Cp": "cyclopentadienyl, C5H5"}, "about": "In area-selective deposition, unwanted growth often starts at a few sites or flaws of the surface that should stay bare. This is one first reaction at such a site, of a precursor, a fragment of one, an inhibitor, a co-reactant or a by-product. The second reactant is a small molecule that stands for one site of a surface, and its other groups only cap the bonds that would go on into the solid. It's free in the gas, so it lacks the solid's stiffness, crowding and neighbouring sites, and a cap that bends round and binds can set a value or a trend. Each molecule is taken as a monomer, though some dimerise, as many of Al's do. The entropies and rates are those of two free molecules, so they don't give a chance of sticking to a surface. The reaction was listed by rule, so the same pair may react faster in another way, and its molecules may never have been made. A complex may be held by a cap, and needn't be the lowest. Formulas show which atoms were joined at the start, and no multiple bonds.", "method": {"program": "PySCF 2.15.1, in Gaussian basis sets with density fitting. Elements beyond Kr have scalar-relativistic core potentials, and lighter ones no relativity.", "search": "The learned potential OrbMol-v2 searched each molecule's shapes, conformers and spins. It sought the path from random guesses with the bonds half made, and by drawing the free molecules together, and followed each saddle down on both sides. Isomers of one complex are taken to interconvert freely.", "structures": "The lowest few forms of each molecule and the lowest path's saddles were relaxed in ωB97X-D3(BJ), in def2-TZVP with def2-SVP on C and H. So were that path's intermediates, and the reactants' complex and the deepest one where the potential binds them by over 34 kJ/mol, in one whole spin. That functional also gave the harmonic vibrations (by finite differences), the dipoles, the Mayer bond orders and the Hirshfeld charges, whose free atoms are spherical, spin-restricted Hartree–Fock ones.", "energies": "Single points on those structures in def2-TZVPD, with no counterpoise correction. ωB97M-V is the main method, and each molecule has the spin that is lowest in it. Open shells are unrestricted, and so is a singlet saddle, pair's complex or molecule with a partly filled d shell, where ωB97X-D3(BJ) finds that lower. Those states were tested for stability only in that functional, from which the others start. The d⁰ molecules of Cr, Ru and Os were tested too, unless a doubt says otherwise, but are taken as open shells only where all four functionals prefer that by 8 kJ/mol or more, since exact exchange favours it. Other singlet molecules are restricted and untested. r²SCAN has no exact exchange, and usually puts barriers too low. Spin–orbit coupling is left out, but for the levels of free O, OH and halogen atoms, which are from separate first-order PBE0 runs in our DFT code.", "thermal_terms": "Ideal gases at 1 bar, of rigid rotors with unscaled harmonic vibrations, each in one conformer. The entropy of modes under about 100 cm⁻¹ is damped by Grimme's formula. All the methods share these terms.", "rates": "Transition-state theory from the free reactants over each saddle, with Eckart's tunnelling. That is in series with their meeting, as hard spheres 5 Å across, and with the products' parting, by detailed balance with such a meeting (or for a single product, with its falling apart at kT/h). They're forward rates, in the limit of high pressure, with any complex in a steady state. An error of 10 kJ/mol changes one eightfold at 300 °C. The shared entropies' error can be tenfold too, and isn't in the spread."}, "known_errors": ["Against measurements on small molecules, ωB97M-V missed three of our five marks. Its reaction enthalpies are off by 7 kJ/mol on average (8%) in 27 cases with no transition metal, which passed, and by 20 (24%) in 14 with one, which missed. Its 16 rates of abstraction are off threefold on average, which passed. Its 12 other rates are off twentyfold, and their changes between like cases by 106%, which missed. The worst are its only two of transition metals: Ti(NMe2)4 with NH3 is ten million times too slow, for no known reason, and Fe(CO)4 with H2, which changes spin, 20,000 times too fast. Its 20 activation energies are off by 7 kJ/mol (42%), which missed. In that order CCSD(T), which lacks that Ti case, is off by 6%, 16%, elevenfold, eightfold and 21%. Four more cases have no calculated rate. Nearly all the rates are of silanes and germanes, and none is of Mo, W, Ru, Rh or Ir, nor of an exchange between centres, a silylation, an addition to an oxo or a transfer of O.", "In 47 random cases with a rate, most of them small, a separate search from other random starts gave one over ten times higher in 1 (2%), by 300,000 times, and over ten times lower in 2.", "DFT refines only the potential's lowest saddle for a stage, unless that fails. ", "No site's model was checked against a measurement on a surface. So a small difference between two sites may be chance."], "molecules": {"Hf(CH3)2Cp2": {"spin": "singlet", "reacting_bonds": ["Hf–C 2.50 Å, order 0.35; summed over that group's 5 donor atoms, 1.67"], "charges_e": ["Hf +0.53"], "dipole_D": 1.9, "symmetry_number": 2}, "SiCl(OSiH3)3": {"spin": "singlet", "reacting_bonds": ["Si–Cl 2.06 Å, order 1.12"], "charges_e": ["Si +0.57"], "dipole_D": 0.12, "symmetry_number": 3}, "Hf(CH3)2CpCl": {"spin": "singlet", "reacting_bonds": ["Hf–Cl 2.37 Å, order 1.05"], "charges_e": ["Hf +0.62"], "dipole_D": 2.78, "symmetry_number": 1}, "Si(OSiH3)3(cyclo[CHCHCHCHCH])": {"spin": "singlet", "reacting_bonds": ["Si–C 1.87 Å, order 0.98"], "charges_e": ["Si +0.56"], "dipole_D": 0.71, "symmetry_number": 1}}, "reaction_enthalpy_at_298_K_kJ_mol": {"ωB97M-V": 56.1, "PW6B95-D3(BJ)": 61.6, "PBE0-D3(BJ)": 48.6, "r²SCAN-D4": 47.1, "range": "14.5 kJ/mol, 27% of their mean size", "signs": "agree"}, "of_which_zero_point_kJ_mol": -6.2, "reaction_entropy_at_298_K_J_mol_K": 21.8, "ωB97M-V_reaction_free_energy_at_1_bar_kJ_mol": {"100 °C": 47.8, "200 °C": 45.3, "300 °C": 42.7, "400 °C": 40.0}, "paths": [{"whole_spin": "singlet", "tries": 248, "path": "The lowest that one search found. A lower one may exist.", "another_search": "Those tries were in two searches, and the other's path is 5.1 powers of ten slower at 300 °C in ωB97M-V.", "stages": [{"imaginary_mode_cm-1": "56i", "enthalpy_over_the_free_reactants_at_298_K_kJ_mol": {"ωB97M-V": 143.4, "PW6B95-D3(BJ)": 140.2, "PBE0-D3(BJ)": 141.3, "r²SCAN-D4": 145.6, "range": "5.4 kJ/mol, 4% of their mean size", "signs": "agree"}, "of_which_zero_point_kJ_mol": 6.0, "entropy_at_298_K_J_mol_K": -230.5, "parting": ["Hf–C 2.51 Å, order 0.30; summed over that group's 5 donor atoms, 1.25", "Si–Cl 2.78 Å, order 0.33"], "forming": ["Hf–Cl 4.68 Å, order 0.00", "Si–C 2.03 Å, order 0.64"], "charge_on_the_first_reactants_atoms_e": 0.45, "structure_Å": "Hf 0.00 0.00 0.00; C -2.07 -0.79 0.35; H -2.70 -0.04 0.86; H -2.10 -1.71 0.96; H -2.57 -1.03 -0.61; C -0.54 1.95 -0.96; H 0.32 2.57 -1.23; H -1.12 1.77 -1.88; H -1.18 2.55 -0.29; C 0.97 -0.28 -2.28; H 1.04 0.59 -2.94; C -0.12 -1.17 -2.20; H -1.05 -1.11 -2.76; C 0.19 -2.16 -1.22; H -0.45 -2.99 -0.92; C 1.48 -1.87 -0.70; H 2.00 -2.43 0.08; C 1.95 -0.70 -1.35; H 2.92 -0.23 -1.18; C 0.83 -0.55 2.32; H 0.79 -1.63 2.11; C 1.83 0.33 1.68; H 2.83 0.00 1.41; C 1.29 1.60 1.62; H 1.80 2.49 1.25; C -0.06 1.56 2.12; H -0.72 2.42 2.19; C -0.35 0.28 2.52; H -1.28 -0.07 2.97; Si 4.88 -0.95 3.73; H 5.78 0.02 4.42; H 5.10 -0.79 2.28; H 5.21 -2.30 4.22; O 3.37 -0.43 4.18; Si 1.80 -0.77 4.10; Cl 2.86 -2.76 2.47; O 1.16 0.55 4.84; Si 1.90 1.91 5.39; H 2.69 2.56 4.31; H 2.77 1.63 6.55; H 0.82 2.85 5.79; O 1.14 -2.01 4.85; Si 1.03 -3.67 4.79; H 2.33 -4.34 4.99; H 0.35 -4.10 3.55; H 0.14 -4.00 5.93"}, {"imaginary_mode_cm-1": "72i", "enthalpy_over_the_free_reactants_at_298_K_kJ_mol": {"ωB97M-V": 137.7, "PW6B95-D3(BJ)": 130.6, "PBE0-D3(BJ)": 129.6, "r²SCAN-D4": 130.3, "range": "8.1 kJ/mol, 6% of their mean size", "signs": "agree"}, "of_which_zero_point_kJ_mol": 2.6, "entropy_at_298_K_J_mol_K": -229.0, "parting": ["Hf–C 2.54 Å, order 0.23; summed over that group's 5 donor atoms, 1.07", "Si–Cl 3.49 Å, order 0.07"], "forming": ["Hf–Cl 3.21 Å, order 0.33", "Si–C 1.89 Å, order 0.82"], "other_bonds_between_the_two": ["H–Cl 1.88 Å, order 0.29"], "charge_on_the_first_reactants_atoms_e": 0.27, "structure_Å": "Hf 0.00 0.00 0.00; C -1.29 -0.32 1.79; H -0.81 0.03 2.72; H -2.25 0.23 1.70; H -1.55 -1.39 1.91; C -1.36 -1.51 -1.01; H -1.29 -2.46 -0.46; H -1.14 -1.73 -2.07; H -2.41 -1.19 -0.94; C 2.17 -0.82 -0.96; H 2.43 -0.57 -1.98; C 2.47 -0.06 0.20; H 2.99 0.90 0.24; C 1.97 -0.75 1.33; H 2.00 -0.40 2.35; C 1.33 -1.93 0.87; H 0.81 -2.66 1.49; C 1.46 -1.97 -0.55; H 1.07 -2.75 -1.20; C -1.39 2.14 -0.56; H -2.00 2.50 0.26; C 0.05 2.44 -0.72; H 0.65 2.30 0.27; C 0.46 1.72 -1.94; H 1.46 1.73 -2.35; C -0.65 1.09 -2.47; H -0.67 0.48 -3.37; C -1.79 1.36 -1.62; H -2.79 0.97 -1.79; Si 0.76 5.29 -3.48; H 1.56 4.11 -3.92; H 1.65 6.46 -3.33; H -0.29 5.57 -4.49; O 0.01 4.95 -2.06; Si 0.47 4.28 -0.66; Cl 0.97 2.21 2.11; O 2.08 4.37 -0.53; Si 3.26 4.42 0.63; H 3.86 3.08 0.79; H 2.73 4.95 1.90; H 4.30 5.34 0.10; O -0.33 4.95 0.55; Si -0.85 4.99 2.12; H -1.73 3.83 2.39; H 0.28 5.09 3.06; H -1.67 6.23 2.22"}], "lowest_complexes_found": [{"what": "the products' complex", "enthalpy_over_the_free_reactants_at_298_K_kJ_mol": {"ωB97M-V": 26.7, "PW6B95-D3(BJ)": 27.6, "PBE0-D3(BJ)": 20.6, "r²SCAN-D4": 24.5, "range": "7.0 kJ/mol, 28% of their mean size", "signs": "agree"}, "entropy_at_298_K_J_mol_K": -180.2, "parting": ["Hf–C 4.22 Å, order 0.00", "Si–Cl 3.87 Å, order 0.02"], "forming": ["Hf–Cl 2.38 Å, order 0.97", "Si–C 1.87 Å, order 0.96"], "charge_on_the_first_reactants_atoms_e": 0.21}, {"what": "an intermediate that of the reacting bonds has only the old Hf–C and the new Si–C", "enthalpy_over_the_free_reactants_at_298_K_kJ_mol": {"ωB97M-V": 127.6, "PW6B95-D3(BJ)": 125.1, "PBE0-D3(BJ)": 119.2, "r²SCAN-D4": 121.0, "range": "8.4 kJ/mol, 7% of their mean size", "signs": "agree"}, "entropy_at_298_K_J_mol_K": -212.2, "parting": ["Hf–C 2.50 Å, order 0.26; summed over that group's 5 donor atoms, 1.22", "Si–Cl 3.30 Å, order 0.12"], "forming": ["Hf–Cl 4.07 Å, order 0.05", "Si–C 1.92 Å, order 0.78"], "other_bonds_between_the_two": ["H–Cl 1.92 Å, order 0.32"], "charge_on_the_first_reactants_atoms_e": 0.38}]}], "rates": {"°C": [100, 200, 300, 400], "log10_rate_constant_cm3_per_molecule_and_s": {"ωB97M-V": [-38.5, -34.1, -31.1, -29.1], "PW6B95-D3(BJ)": [-38.1, -33.7, -30.8, -28.7], "PBE0-D3(BJ)": [-38.2, -33.8, -30.9, -28.8], "r²SCAN-D4": [-38.8, -34.2, -31.2, -29.1], "range": [0.7, 0.5, 0.4, 0.4]}, "ωB97M-V_log10_chance_per_collision": [-28.8, -24.4, -21.5, -19.5], "ωB97M-V_limited_at_300_°C_by": "a saddle", "ωB97M-V_tunnelling_factor_at_the_highest_saddle": [1.0, 1.0, 1.0, 1.0]}, "run_times": ["search over shapes, conformers and spins, with the learned potential OrbMol-v2, 2 runs (26 to 29 atoms): 172 to 193 s each on 16 vCPUs (AMD EPYC).", "ωB97X-D3(BJ) relaxations and vibrations, and single points in four functionals, in PySCF, 2 runs (20 to 29 atoms): 1,097 to 4,411 s each on 8 vCPUs (AMD EPYC).", "search over shapes, conformers and spins, with the learned potential OrbMol-v2, 2 runs (17 to 20 atoms): 50 to 86 s each on 4 vCPUs (AMD EPYC, Intel Xeon).", "ωB97X-D3(BJ) relaxations and vibrations, and single points in four functionals, in PySCF, 2 runs (17 to 26 atoms): 846 to 2,479 s each on 16 vCPUs (AMD EPYC).", "search for a reaction's path, with the learned potential OrbMol-v2 (46 atoms): 3,405 s on 16 vCPUs (Intel Xeon).", "ωB97X-D3(BJ) saddle search and vibrations, and single points in four functionals, in PySCF, 3 runs (46 atoms): 25,038 to 28,778 s each on 32 vCPUs (AMD EPYC).", "ωB97X-D3(BJ) relaxation of a complex, its vibrations, and single points in four functionals, in PySCF, 3 runs (46 atoms): 23,816 to 28,826 s each on 32 vCPUs (AMD EPYC).", "search for a reaction's path, with the learned potential OrbMol-v2 (46 atoms): 2,440 s on 32 vCPUs (Intel Xeon)."]}